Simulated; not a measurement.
{"formula": "WNi9Si2", "space_group": "P4/mmm", "property": "plasma frequency and Fermi velocity", "method": {"name": "r²SCAN", "program": "The DFT code and BoltzTraP2 26.3.1", "known_error": "In our tests on 28 metals, its plasma frequencies missed the measured ones by 13% in the median and were mostly too high, most of all in the magnets Fe and FeSn, at 1.7 and 2.6 times the measured."}, "notes": ["BoltzTraP2 interpolated the bands from 371 irreducible k-points. The sums over the Fermi surface are at 300 K, without spin–orbit coupling. The plasma frequency is Drude's, unscreened. All electrons are taken to have one mean free path λ, which isn't calculated. Correlations that make electrons heavier are left out."], "values": {"plasma_frequency_eV": 2.7, "rms_fermi_velocity_1e5_m_per_s": 2.07, "resistivity_times_mean_free_path_1e-16_ohm_m2": 15.5, "lowest_plasma_frequency_eV": 1.57, "highest_plasma_frequency_eV": 3.12, "resistivity_times_mean_free_path_along_best_axis_1e-16_ohm_m2": 11.9, "resistivity_times_mean_free_path_along_worst_axis_1e-16_ohm_m2": 39.8}, "structure": {"cell": {"a": 3.521, "c": 10.502}, "sites": [["W", "1a", 0, 0, 0], ["Ni", "1c", 0.5, 0.5, 0], ["Ni", "2e", 0, 0.5, 0.5], ["Ni", "2h", 0.5, 0.5, 0.3358], ["Ni", "4i", 0, 0.5, 0.1724], ["Si", "2g", 0, 0, 0.3419]], "relaxed_in": "r²SCAN", "starting_structure": "a guess, made by putting other elements into a structure that a learned potential had relaxed, and scaling its cell"}, "ground_state": {"method": "r²SCAN", "program": "dft", "energy_above_hull_meV_per_atom": 49, "magnetic_order": "none"}, "notes_on_the_results": {"notes": ["The plasma frequency is 3.12 eV in the ab plane and 1.57 along c, with a root mean square of 2.70. On their own k-mesh, these sums have 0.71 states per eV and atom at the Fermi level.", "The resistivity times λ is 11.9 × 10⁻¹⁶ Ω m² in the ab plane and 39.8 along c, with a harmonic mean of 15.5."]}, "run_times": {"this_property": ["r²SCAN single point with band energies (12 atoms, 324 k-points, bands at 72 k-points): 18 s on 4 vCPUs (AMD EPYC).", "r²SCAN single point with band energies, 4 runs (12 atoms, 324 k-points): from 11 s (bands at 164 k-points) to 41 s (bands at 320 k-points) on 16 vCPUs, summing to 92 s.", "BoltzTraP2, band interpolation and Boltzmann transport, 3 runs (12 atoms, 9 bands): from 4 s (72 irreducible k-points) to 6 s (371 irreducible k-points) on 4 vCPUs (AMD EPYC), summing to 15 s.", "Together these used 27 vCPU-minutes."]}}